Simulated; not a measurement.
{"formula": "CuV2Te4", "space_group": "Fd-3m", "property": "orbital make-up of the electronic states", "method": {"name": "r²SCAN+rVV10, with Löwdin's projections of the states", "program": "our DFT code", "known_error": "In our tests on 61 crystals, our DFT code and VASP agreed within 0.05 eV on a centre and 1 point on a share nine times in ten, but another choice of orbitals often changes a share by 10 to 60% of itself, and typically moves a centre by 0.1 eV, or by 0.3 for an early metal's d and 0.7 for a metal's p."}, "notes": ["Our DFT code projects the states on free atoms' orbitals, made orthogonal by Löwdin's method, and our own script averages over energy, so counts and shares are approximate.", "A shell's centre is the mean energy of the middle 80% of its filled states, over all its element's atoms, and its marks are the means around their 10% and 90% points. Its count includes its share of the bonds, so a formally empty shell has one too.", "Energies are from the Fermi level, and states are counted down to −12 eV, or −17 for V 3d, Te 5s and Te 5p. A shell may have gaps between its marks, so its centre is a mean and needn't be a level. Weight in a distant band can pull a mark far out, and the centre too.", "Densities of states are of both spins, and are converged to about 5%, except beside narrow peaks and in dips. Those at the Fermi level are averaged over about 0.1 eV, so beside a steep edge they take in its tail.", "The rest of the states lies in shells that aren't named, such as most elements' outer s, or in no orbital, as between the atoms. Most metals' empty p shells aren't projected on, so their neighbours' counts and shares take in part of that weight.", "These states are calculated without spin–orbit coupling, which would split Te 5p.", "The remaining notes are on the crystal's structure and ground state.", "r²SCAN+rVV10 can give a metal moments that are too large, or that the real one lacks, and can choose the wrong order."], "caution": "The crystal's structure or ground state is in some doubt; see the notes after the results.", "values": {"filled_shells": {"Cu 3d": {"electrons_per_atom": 9.8, "centre_eV": -2.61, "lower_mark_eV": -3.7, "upper_mark_eV": -1.3}, "V 3d": {"electrons_per_atom": 3.8, "centre_eV": -1.36, "lower_mark_eV": -3.8, "upper_mark_eV": -0.2}, "Te 5s": {"electrons_per_atom": 1.8, "centre_eV": -11.14, "lower_mark_eV": -11.9, "upper_mark_eV": -9.0}, "Te 5p": {"electrons_per_atom": 4.5, "centre_eV": -2.77, "lower_mark_eV": -4.7, "upper_mark_eV": -0.9}}, "states_at_the_fermi_level_per_eV_per_atom": 0.52, "mean_states_per_eV_per_atom_in_ranges_from_the_fermi_level": {"−1.5 to 0 eV": 0.99, "−0.3 to 0 eV": 0.87, "0 to 0.3 eV": 0.38, "0 to 1.5 eV": 0.31}, "shares_at_the_fermi_level_percent": {"V 3d": 52, "Te 5p": 38, "Cu 3d": 5, "Te 5s": 1, "the rest": 4}, "states_at_the_fermi_level_per_eV_per_atom_of_its_element": {"Cu 3d": 0.19, "V 3d": 0.94, "Te 5s": 0.007, "Te 5p": 0.34}}, "structure": {"origin_choice": 2, "cell": {"a": 11.178}, "sites": [["Cu", "8a", 0.125, 0.125, 0.125], ["V", "16d", 0.5, 0.5, 0.5], ["Te", "32e", 0.2547, 0.2547, 0.2547]], "relaxed_in": "r²SCAN+rVV10", "starting_structure": "a guess, made by putting other elements into another crystal's structure, and relaxing or resizing it with learned potentials"}, "ground_state": {"method": "r²SCAN+rVV10", "program": "our DFT code", "energy_above_hull_meV_per_atom": 63, "magnetic_order": "ferromagnetic"}, "notes_on_the_results": {"notes": ["Within 1.5 eV of the Fermi level the density of states, per eV and atom and averaged over about 0.1 eV, is highest (1.40) at −1.20 eV. It stays above half of that from −2.68 to −0.12 eV, which reaches beyond those 1.5 eV. Within 1.5 eV of the Fermi level it is lowest (0.045) at +1.15 eV.", "The remaining notes are on the crystal's structure and ground state.", "A distortion to a lower symmetry strains the crystal by up to 2.3% and shifts atoms by up to 0.06 Å, which is averaged out in the structure that is given."]}, "run_times": {"this_property": ["Our DFT code, r²SCAN+rVV10 single point with density of states (14 atoms, 6×6×6 k-mesh, 12×12×12 k-mesh for the density of states, spin-polarised): 2.8 min on 16 vCPUs (Intel Xeon)."]}}